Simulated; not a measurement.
{"property": "the segregation of a surface solute to a step, and its effect on the step's energy", "crystal": "fcc Co", "terrace": "(111)", "step": "the B step (close-packed, with a triangular microfacet)", "guest": "Sn", "series": ["Solutes at the B step (close-packed, with a triangular microfacet) on fcc Co(111), by the guest", "Sn as a solute at steps, by the surface and its step"], "method": "Plane-wave PAW DFT in VASP 6.6.1, in r²SCAN+rVV10, PBEsol and RPBE, with the datasets Co and Sn_d (made for PBE), a cutoff of 400 eV and 0.3 eV of first-order Methfessel–Paxton smearing, from which the energies are extrapolated to none. In rVV10, b is 11.95. PBEsol relaxed the atoms, keeping their symmetry, until no force passed 0.020 eV/Å, with rough real-space projectors and 12 k-points in the whole zone. Each method's energy is a single point on that structure, stretched to the method's own bulk lattice, on 20 k-points in PBEsol and as dense a mesh in the others. The host began ferromagnetic, with collinear spins. The guest began with no moment. The guest's moment is that within its PAW sphere, and is positive along the magnetisation. There is no spin–orbit, zero-point or thermal term. No reconstruction was tried, though some real faces and edges have one. The slab is a (332) vicinal face of 81 atoms, about 5 layers thick with its lowest 39 atoms held, whose terraces are 11.3 Å wide. It has one guest in each 7.3 Å along the steps. All sites share that cell and k-mesh, and the single points have a dipole correction.", "definitions": "The guest took the place of one Co atom in the top layer: in the terrace's middle, in the step's edge, or in its foot, which is the lower terrace's first bare row. It was also added against the step, where the next row would begin, and in each sort of hollow in the terrace's middle. Those slabs have one more Co atom, which is counted at the bulk metal's energy, as if it came from a kink. Deeper sites, kinks and pairs of guests weren't tried, and any of them may lie lower. The binding is the lowest energy in the terrace's middle less the lowest at the step, so a positive one means that the guest gathers at steps. The ratio of occupancies is the Boltzmann factor of that alone, for dilute guests in equilibrium. The change in the step's energy is for moving one guest from the terraces to each 7.3 Å of step. Distances are PBEsol's, with the edge and the terrace's plane taken at the unrelaxed sites, and neighbours' coordinates are along the step, across it towards the lower terrace, and up from the terrace. A change in the work function is from the clean slab's, is converged only to about 0.04 eV, and is left out where a run's density hadn't settled enough for that.", "known_errors": "This method missed our check against 30 observations of whether a guest gathers at steps, which asked it to beat always guessing steps. The sign of r²SCAN+rVV10's binding was right in 27 of the 29 that it was run on, and PBEsol's and RPBE's in 28 of 30, exactly as many as by that guess. Every wrong sign was that of a binding within about 0.06 eV of zero, and r²SCAN+rVV10's for Fe in Pt compared unlike magnetic states. The test is weak: only two of the observed guests stay on terraces, several were seen as rows and not as single atoms, and it doesn't test the binding's size. Those counts are for our usual k-mesh. On a denser one, r²SCAN+rVV10's binding of S on Cu(100) goes from just under zero to 0.02 eV, which makes that sign wrong too. The cell's size is the largest numerical error that we found. In PBEsol tests of guests on Cu, Mo and Ru, terraces about 1.5 times as wide moved the binding by 0.01 to 0.12 eV, which is 5 to 40% of those over 0.1 eV. From five to seven layers, that of Cu in Mo ranged from 0.30 to 0.35 eV. From five to eight, that of In in Cu fell from 0.13 to 0.09 eV, though on a denser k-mesh only from 0.11 to 0.10. Denser meshes moved four guests' bindings by at most 0.02 eV (17%), but that of S on a thinner slab of Cu(100) from 0.03 to 0.06 eV. For 40 guests on Cu and Ag that we chose for their sensitivity to the mesh, one 1.4 times as dense each way as our usual one moved the bindings by a median of 0.03 eV and by at most 0.05 eV, and those over 0.1 eV by 4 to 30%. On Al, a mesh 1.7 times as dense each way as our usual one moved them by up to 0.05 eV, which took that of Ag from 0.25 to 0.20 eV (20%). Relaxing in each method moved those of In and O on Cu, which have no spin, by under 0.01 eV (5%). In r²SCAN+rVV10 it lowered that of Mo in Cu, whose moment differs between methods, by 0.03 eV (19%). Randomly moved starts found no lower site in four cases. For cobalt, r²SCAN+rVV10 may be unreliable. Unlike PBEsol, RPBE and the LDA, it puts the fcc crystal below the hcp one in our runs, and its energies of steps on fcc Co(100) are 53 to 71% above PBEsol's.", "binding_to_the_step_eV": {"r²SCAN+rVV10": 0.45, "PBEsol": 0.39, "RPBE": 0.38}, "agreement": "The methods agree on its sign, and their range is 18% of their mean.", "energies_relative_to_that_in_the_terrace_eV": {"in the edge": {"r²SCAN+rVV10": -0.45, "PBEsol": -0.39, "RPBE": -0.38}, "in the foot": {"r²SCAN+rVV10": 1.6, "PBEsol": 1.45, "RPBE": 1.34}, "added against the step": {"r²SCAN+rVV10": -0.06, "PBEsol": -0.04, "RPBE": -0.06}, "added on the terrace": {"r²SCAN+rVV10": 0.49, "PBEsol": 0.6, "RPBE": 0.4}}, "lowest_at_the_step": {"r²SCAN+rVV10": "in the edge", "PBEsol": "in the edge", "RPBE": "in the edge"}, "check_of_the_k_mesh": "On the relaxations' mesh, which is about 1.5 times as coarse each way, PBEsol's binding changes by +20 meV (5%), and its energies relative to the terrace by up to 23 meV. The values' own mesh usually errs by much less.", "log10_of_the_ratio_of_the_best_step_site's_occupancy_to_the_best_terrace_site's": {"25 °C": {"r²SCAN+rVV10": 7.6, "PBEsol": 6.7, "RPBE": 6.4}, "200 °C": {"r²SCAN+rVV10": 4.8, "PBEsol": 4.2, "RPBE": 4.0}, "400 °C": {"r²SCAN+rVV10": 3.4, "PBEsol": 3.0, "RPBE": 2.8}}, "change_in_the_step's_energy_at_this_coverage_meV_per_ang": {"r²SCAN+rVV10": -61, "PBEsol": -54, "RPBE": -50}, "clean_step_energy_from_thicker_slabs_meV_per_ang": {"r²SCAN+rVV10": 178, "PBEsol": 191, "RPBE": 150}, "sites": [{"site": 1, "place": "in the terrace", "nearest_atoms": "6 Co of the terrace at 2.59 Å and 3 Co beneath the surface at 2.96 to 2.98 Å", "above_the_terrace's_plane_ang": 0.64, "energy_relative_to_that_in_the_terrace_eV": {"r²SCAN+rVV10": 0.0, "PBEsol": 0.0, "RPBE": 0.0}, "moment_muB": {"r²SCAN+rVV10": -0.1, "PBEsol": -0.1, "RPBE": -0.1}, "neighbours_from_the_guest_ang": ["Co 1.25 2.16 -0.67", "Co 2.50 0.00 -0.67", "Co -2.50 0.00 -0.67", "Co -1.25 2.16 -0.67", "Co 1.26 -2.18 -0.64", "Co -1.26 -2.18 -0.64", "Co 0.00 -1.41 -2.60", "Co 1.23 0.71 -2.62", "Co -1.23 0.71 -2.62"]}, {"site": 2, "place": "in the edge", "nearest_atoms": "2 Co of the edge at 2.56 Å, 2 Co of the foot at 2.69 Å, 2 Co of the terrace at 2.70 Å and 1 Co beneath the surface at 2.84 Å", "beyond_the_edge_ang": 0.2, "above_the_edge_ang": 0.34, "energy_relative_to_that_in_the_terrace_eV": {"r²SCAN+rVV10": -0.45, "PBEsol": -0.39, "RPBE": -0.38}, "moment_muB": {"r²SCAN+rVV10": -0.1, "PBEsol": -0.1, "RPBE": -0.1}, "neighbours_from_the_guest_ang": ["Co 2.51 -0.28 -0.43", "Co -2.51 -0.28 -0.43", "Co -1.23 0.55 -2.33", "Co 1.23 0.55 -2.33", "Co -1.23 -2.37 -0.38", "Co 1.23 -2.37 -0.38", "Co 0.00 -1.62 -2.33"]}, {"site": 3, "place": "in the foot", "nearest_atoms": "2 Co of the terrace at 2.50 Å, 2 Co of the edge at 2.52 Å, 2 Co of the foot at 2.53 Å and 5 Co beneath the surface at 2.66 to 2.78 Å", "beyond_the_edge_ang": 0.87, "above_the_edge_ang": -1.71, "energy_relative_to_that_in_the_terrace_eV": {"r²SCAN+rVV10": 1.6, "PBEsol": 1.45, "RPBE": 1.34}, "moment_muB": {"r²SCAN+rVV10": -0.1, "PBEsol": -0.1, "RPBE": -0.1}, "neighbours_from_the_guest_ang": ["Co 1.29 2.12 -0.32", "Co -1.29 2.12 -0.32", "Co 1.31 -1.10 1.84", "Co -1.31 -1.10 1.84", "Co 2.52 -0.12 -0.17", "Co -2.52 -0.12 -0.17", "Co 1.26 -2.33 -0.24", "Co -1.26 -2.33 -0.24", "Co 1.25 0.58 -2.30", "Co -1.25 0.58 -2.30", "Co 0.00 -1.58 -2.29"]}, {"site": 4, "place": "added against the step", "nearest_atoms": "2 Co of the terrace at 2.61 Å, 2 Co of the edge at 2.65 Å and 1 Co of the foot at 2.67 Å", "beyond_the_edge_ang": 2.24, "above_the_edge_ang": 0.18, "energy_relative_to_that_in_the_terrace_eV": {"r²SCAN+rVV10": -0.06, "PBEsol": -0.04, "RPBE": -0.06}, "moment_muB": {"r²SCAN+rVV10": -0.1, "PBEsol": -0.1, "RPBE": -0.1}, "neighbours_from_the_guest_ang": ["Co -1.25 0.62 -2.20", "Co 1.25 0.62 -2.20", "Co -1.24 -2.33 -0.24", "Co 1.24 -2.33 -0.24", "Co 0.00 -1.54 -2.19"]}, {"site": 5, "place": "added on the terrace, in an fcc hollow", "nearest_atoms": "3 Co of the terrace at 2.56 Å", "above_the_terrace's_plane_ang": 2.08, "energy_relative_to_that_in_the_terrace_eV": {"r²SCAN+rVV10": 0.49, "PBEsol": 0.6, "RPBE": 0.4}, "moment_muB": {"r²SCAN+rVV10": -0.2, "PBEsol": -0.1, "RPBE": -0.2}, "neighbours_from_the_guest_ang": ["Co 0.00 -1.43 -2.12", "Co 1.24 0.71 -2.13", "Co -1.24 0.71 -2.13"]}, {"site": 6, "place": "added on the terrace, in an hcp hollow", "nearest_atoms": "3 Co of the terrace at 2.56 Å", "above_the_terrace's_plane_ang": 2.06, "energy_above_this_place's_lowest_in_the_relaxations_eV": {"PBEsol": 0.01}, "moment_muB": {"PBEsol": -0.1}}], "clean_slab_in_PBEsol": {"work_function_eV": 4.91, "atom_of_the_terrace": {"neighbours_within_2.9_ang": 9, "filled_d_states'_centre_relative_to_the_Fermi_level_eV": -2.08}, "atom_of_the_foot": {"neighbours_within_2.9_ang": 11, "filled_d_states'_centre_relative_to_the_Fermi_level_eV": -2.21}, "atom_of_the_edge": {"neighbours_within_2.9_ang": 7, "filled_d_states'_centre_relative_to_the_Fermi_level_eV": -2.0}}, "bulk_lattices_ang": {"r²SCAN+rVV10": {"a": 3.503}, "PBEsol": {"a": 3.462}, "RPBE": {"a": 3.552}}, "bulk_moments_muB": {"r²SCAN+rVV10": 1.88, "PBEsol": 1.62, "RPBE": 1.7}, "run_times": ["r²SCAN+rVV10 fit of a bulk lattice, in VASP (1 atoms): 258 s on 16 vCPUs (AMD EPYC).", "PBEsol fit of a bulk lattice, in VASP (1 atoms): 46 s on 16 vCPUs (Intel Xeon).", "RPBE fit of a bulk lattice, in VASP (1 atoms): 104 s on 16 vCPUs (AMD EPYC).", "PBEsol relaxation of a slab, in VASP, which ended unfinished, 2 runs (27 atoms): 2,250 to 3,512 s each on 16 vCPUs (AMD EPYC).", "PBEsol relaxation of a slab, in VASP (27 atoms): 654 s on 16 vCPUs (AMD EPYC).", "PBEsol relaxation of a slab, in VASP, 6 runs (81 to 82 atoms): 2,400 to 3,463 s each on 32 vCPUs (AMD EPYC, Intel Xeon).", "PBEsol single point of a slab, in VASP, 7 runs (81 to 82 atoms): 2,138 to 5,106 s each on 32 vCPUs (AMD EPYC, Intel Xeon).", "r²SCAN+rVV10 single point of a slab, in VASP, 5 runs (81 to 82 atoms): 4,373 to 6,633 s each on 32 vCPUs (AMD EPYC, Intel Xeon).", "RPBE single point of a slab, in VASP, 5 runs (81 to 82 atoms): 3,735 to 6,018 s each on 32 vCPUs (AMD EPYC, Intel Xeon)."]}